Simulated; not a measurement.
{"formula": "La6Zn5Sn", "space_group": "Cmmm", "property": "magnetic ground state among collinear orders", "method": {"name": "r²SCAN", "program": "dft", "known_error": "On metals with no moment on V to Ni or in an f shell in our tests, it told rightly whether a magnet has a net moment or is an antiferromagnet in 4 of 7, gave moments to 7 of 18 that have no magnetic order, and made weak magnets' moments several times too large. Its competing phases and elements may have used any of our builds. Put on one zero, their energies agreed within 0.13 meV per atom in nine of ten, but about one magnetic run in fifty ended in another state."}, "notes": ["The values leave out spin–orbit coupling."], "values": {"magnetic_order": "none", "kind_of_order_is_decided_in_this_method": true, "net_moment_μB_per_formula_unit": 0.0}, "structure": {"cell": {"a": 5.364, "b": 16.181, "c": 7.584}, "sites": [["La", "4k", 0, 0, 0.2431], ["La", "8n", 0, 0.3309, 0.2404], ["Zn", "2b", 0.5, 0, 0], ["Zn", "4i", 0, 0.1652, 0], ["Zn", "4j", 0, 0.1755, 0.5], ["Sn", "2c", 0.5, 0, 0.5]], "relaxed_in": "r²SCAN", "starting_structure": "a guess, made by putting other elements into a known structure and scaling its cell"}, "ground_state": {"method": "r²SCAN", "program": "dft", "energy_above_hull_meV_per_atom": 41}, "notes_on_the_results": {"notes": ["No lower state came from starting with parallel or opposed spins. The first, coarse run had moments, which died in the relaxation."]}}